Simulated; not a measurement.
{"property": "nucleation of a metal on a surface: a small cluster, flat against heaped", "metal": "Nb", "atoms": 2, "substrate": "Cu(111)", "series": ["Nb clusters on Cu(111), by the number of atoms", "Clusters of 2 atoms on Cu(111), by the metal", "Clusters of 2 Nb atoms, by the substrate"], "slab": "The slab was cut from the bulk crystal, and its lowest 32 atoms are held. Its cell has 64 atoms.", "method": "Plane-wave PAW DFT, with a dipole correction, a 3×3 k-mesh and 0.15 eV of Gaussian smearing, from which the energies are extrapolated to none. r²SCAN+rVV10 (cutoff 450 eV) chose the structures. RPBE (420 eV) and PBEsol (420 eV) relaxed those again wherever they give a value, with no wider search. Each of these has its own lattice constant. In the DFT code each final energy had a search for lower electronic states with collinear spins, which doesn't try every magnetic order. There is no spin–orbit, zero-point or thermal term, and no vibrations were calculated. The free atom is in each method's lowest state, which needn't be the real atom's.", "search": "The learned potentials PET-MAD-S v1.6.0 and PET-OMat-S v1.0.0 (with D3) relaxed 200 random, grown and altered starts, and any that split or came within 4.3 Å of its periodic image was dropped. r²SCAN+rVV10 at 450 eV on a 2×2 k-mesh shifted off Γ began to relax 3 of their low structures, and went on with 3, of which 2 had the full settings. A potential also chose some of the relaxations' steps, but every structure here ends on DFT's own forces (at most 0.06 eV/Å, or 0.08 in the other relaxed methods).", "definitions": "A cluster is heaped if an atom sits on top of others, or stands over 1.2 Å above one and clearly further from the slab, so an upright one counts. Any other is called flat, and can be tilted, puckered or even three-dimensional. Either may be a saddle. One under which a bond of the slab has parted counts apart, as reacted. Reactions, alloying and defects weren't searched for. But for their difference, the energies are of the lower of flat and heaped, and a positive binding is a gain.", "known_errors": "This method missed our own marks against measurements. In r²SCAN+rVV10, dimers' binding on metals had a median error of 47% (0.09 eV; always guessing the measured median gives 34%), too strong in 6 of 14, with the right sign in 10 of 11 changes over 0.1 eV. Lone atoms' binding, nearly all on metals, had a median error of 26% (0.53 eV; always guessing the measured median gives 15%), too strong in 21 of 26, with the right sign in 48 of 62 changes over 0.1 eV. Whether the flat cluster of six is the lower gave the observed wetting in 50 of 59 pairs, and wrongly said 'wets' in 9 and 'does not wet' in 0, while guessing that metals alone are wetted gets 50. No nitride, silica or passivated face was among these. A search of twice the effort from another seed, on 25 random pairs of this sort, ended over 0.1 eV lower for 8 of 129 structures and as much higher for 1 (by at most 1.2 eV, or 11% of that one's binding against free atoms). It found 6 forms that the first hadn't, and missed 3. With a denser mesh (and a metal one layer thicker) or a wider sheet, the binding per atom of 12 clusters of four against free atoms moved by at most 0.09 eV (2%). Heaped less flat moved by at most 0.11 eV (10% of its mean size), but for one case whose new search missed the lowest heap, by 2.0 eV.", "doubts": ["Some of these results are doubtful; see the notes after them."], "energies_eV": {"binding per atom, against lone adatoms": {"r²SCAN+rVV10": 1.17, "RPBE": 1.33, "PBEsol": 1.52}, "binding of the last atom, against a lone adatom": {"r²SCAN+rVV10": 2.35, "RPBE": 2.66, "PBEsol": 3.04}, "energy per atom over the bulk metal": {"r²SCAN+rVV10": 2.16, "RPBE": 2.1, "PBEsol": 2.24}, "binding per atom, against free atoms": {"r²SCAN+rVV10": 4.6, "RPBE": 4.29, "PBEsol": 5.47}}, "agreement_on_the_sign": {"binding per atom, against lone adatoms": "all 3 methods agree"}, "forms_not_found": {"heaped": "The potentials' search gave no heaped structure, so DFT tried none."}, "structures_in_r²SCAN+rVV10": {"surface_cell_ang": [[10.07, 0.0], [5.04, 8.72]], "flat": {"shape": "a line", "raised_atoms": 0, "distances_between_neighbours_ang": [2.13], "each_atom's_nearest_in_the_slab_ang": ["Cu 2.52, Cu 2.60, Cu 2.69", "Cu 2.52, Cu 2.61, Cu 2.66"], "heights_over_the_clean_slab's_highest_atom_but_H_ang": [2.08, 2.08], "largest_move_of_a_slab_atom_but_H_ang": 0.16, "bader_charge_e": 0.9, "atoms'_Hirshfeld_moments_muB": [0.0, 0.0], "moment_of_the_cell_muB": 0.0, "work_function_eV": 3.61, "binding_within_the_cluster_lifted_off_and_frozen_eV": 3.55, "binding_of_that_frozen_cluster_to_the_slab_eV": 5.65, "distance_to_its_periodic_image_ang": 8.3, "atoms_from_its_middle_ang": ["Nb -0.94 0.50 0.00", "Nb 0.94 -0.50 0.00"], "nearest_slab_atoms_ang": ["Cu 2.09 -0.98 -2.19", "Cu -1.89 1.32 -2.18", "Cu -0.56 -0.99 -2.09", "Cu 0.72 1.27 -1.98", "Cu -3.03 -0.90 -2.02", "Cu 0.74 -3.09 -2.01"]}}, "lone_adatom": {"binding_against_the_free_atom_eV": {"r²SCAN+rVV10": 3.43, "RPBE": 2.96, "PBEsol": 3.95}, "in_r²SCAN+rVV10": {"each_atom's_nearest_in_the_slab_ang": ["Cu 2.52, Cu 2.52, Cu 2.52"], "heights_over_the_clean_slab's_highest_atom_but_H_ang": [1.97], "largest_move_of_a_slab_atom_but_H_ang": 0.08, "bader_charge_e": 0.65, "atoms'_Hirshfeld_moments_muB": [2.9], "moment_of_the_cell_muB": 3.6, "work_function_eV": 3.87}}, "free_atom's_unpaired_electrons": {"r²SCAN+rVV10": 5.0, "RPBE": 5.0, "PBEsol": 5.0}, "bulk_metal_cohesive_energy_eV": {"r²SCAN+rVV10": 6.76, "RPBE": 6.39, "PBEsol": 7.7}, "clean_slab_in_r²SCAN+rVV10": {"work_function_eV": 4.93}, "notes_on_the_results": {"doubts": ["The program questioned the state or energy of the free atom in PBEsol (fractionally_occupied_shell)."]}, "run_times": ["search for a cluster's structures on the learned potential PET-MAD-S v1.6.0, 2 runs (65 to 66 atoms): 159 to 460 s each on 8 vCPUs (AMD EPYC).", "search for a cluster's structures on the learned potential PET-OMat-S v1.0.0, 2 runs (65 to 66 atoms): 87 to 152 s each on 8 vCPUs (AMD EPYC, Intel Xeon).", "r²SCAN+rVV10 points of a first look at a cluster (first steps chosen on PET-MAD-S v1.6.0, corrected to them), in the DFT code, 2 runs (65 to 66 atoms): 73 to 136 s each on 8 vCPUs (AMD EPYC, Intel Xeon).", "r²SCAN+rVV10 points of a first look at a cluster (first steps chosen on PET-OMat-S v1.0.0, corrected to them), in the DFT code, 3 runs (65 to 66 atoms): 56 to 146 s each on 8 vCPUs (AMD EPYC, AMD EPYC 9755, Intel Xeon).", "r²SCAN+rVV10 points that relax a cluster (first steps chosen on PET-OMat-S v1.0.0, corrected to them), in the DFT code (66 atoms): 324 s on 8 vCPUs (Intel Xeon).", "r²SCAN+rVV10 points that relax a cluster (first steps chosen on PET-MAD-S v1.6.0, corrected to them), in the DFT code (66 atoms): 169 s on 8 vCPUs (AMD EPYC).", "r²SCAN+rVV10 points that relax a cluster, with the search for lower states (first steps chosen on PET-MAD-S v1.6.0, corrected to them), in the DFT code, 2 runs (65 to 66 atoms): 756 to 818 s each on 16 vCPUs (AMD EPYC).", "r²SCAN+rVV10 points that relax a cluster, with the search for lower states (first steps chosen on PET-OMat-S v1.0.0, corrected to them), in the DFT code, 2 runs (65 to 66 atoms): 675 to 1,111 s each on 16 vCPUs (AMD EPYC, Intel Xeon).", "RPBE points that relax a cluster, with the search for lower states (first steps chosen on PET-OMat-S v1.0.0, corrected to them), in the DFT code (66 atoms): 354 s on 16 vCPUs (AMD EPYC).", "PBEsol points that relax a cluster, with the search for lower states (first steps chosen on PET-OMat-S v1.0.0, corrected to them), in the DFT code (66 atoms): 453 s on 16 vCPUs (Intel Xeon).", "r²SCAN+rVV10 single points of a cluster lifted off its slab, with the search for lower states, in the DFT code (2 atoms): 120 s on 8 vCPUs (Intel Xeon).", "r²SCAN+rVV10 relaxation of a bulk metal in the DFT code, 2 runs (1 atoms): 8 to 10 s each on 8 vCPUs (AMD EPYC).", "r²SCAN+rVV10 relaxation of a clean slab (64 atoms): 299 s on 16 vCPUs (AMD EPYC).", "test of whether clusters break a slab's bonds, on the learned potential PET-MAD-S v1.6.0 (68 atoms): 214 s on 4 vCPUs (AMD EPYC).", "test of whether clusters break a slab's bonds, on the learned potential PET-OMat-S v1.0.0 (68 atoms): 114 s on 4 vCPUs (AMD EPYC).", "RPBE relaxation of a bulk metal in the DFT code, 2 runs (1 atoms): 6 to 8 s each on 8 vCPUs (AMD EPYC).", "RPBE relaxation of a clean slab, 2 runs (64 atoms): 15 to 170 s each on 16 vCPUs (AMD EPYC).", "RPBE points that relax a cluster, with the search for lower states (first steps chosen on PET-MAD-S v1.6.0, corrected to them), in the DFT code (65 atoms): 338 s on 16 vCPUs (Intel Xeon 6975P-C).", "PBEsol relaxation of a bulk metal in the DFT code, 2 runs (1 atoms): 7 to 8 s each on 8 vCPUs (AMD EPYC).", "PBEsol relaxation of a clean slab, 2 runs (64 atoms): 14 to 159 s each on 16 vCPUs (AMD EPYC).", "PBEsol points that relax a cluster, with the search for lower states (first steps chosen on PET-MAD-S v1.6.0, corrected to them), in the DFT code (65 atoms): 206 s on 16 vCPUs (AMD EPYC).", "r²SCAN+rVV10 single point of a clean slab, with the search for lower states, in the DFT code (64 atoms): 285 s on 16 vCPUs (AMD EPYC).", "r²SCAN+rVV10 states of a free atom in the DFT code (1 atoms): 89 s on 8 vCPUs (AMD EPYC).", "RPBE single point of a clean slab, with the search for lower states, in the DFT code (64 atoms): 152 s on 16 vCPUs (AMD EPYC).", "RPBE states of a free atom in the DFT code (1 atoms): 17 s on 8 vCPUs (AMD EPYC).", "PBEsol single point of a clean slab, with the search for lower states, in the DFT code (64 atoms): 147 s on 16 vCPUs (AMD EPYC).", "PBEsol states of a free atom in the DFT code (1 atoms): 28 s on 8 vCPUs (AMD EPYC)."]}